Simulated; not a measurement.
{"reaction": "Ru(cyclo[CHCHCHCHN])(EtCp) + Si(OH)4 → Ru(OSi(OH)3)(EtCp) + cyclo[CHCHCHCHNH]", "site": "Si(OH)4 stands for a silanol, in a model with no Si–H. The surface is silica.", "what": "Exchange. It breaks Ru–N and H–O, and makes Ru–O and H–N.", "abbreviations": {"EtCp": "ethylcyclopentadienyl, C7H9"}, "about": "In area-selective deposition, unwanted growth often starts at a few sites or flaws of the surface that should stay bare. This is one first reaction at such a site, of a precursor, a fragment of one, an inhibitor, a co-reactant or a by-product. The second reactant is a small molecule that stands for one site of a surface, and its other groups only cap the bonds that would go on into the solid. It's free in the gas, so it lacks the solid's stiffness, crowding and neighbouring sites, and a cap that bends round and binds can set a value or a trend. Each molecule is taken as a monomer, though some dimerise, as many of Al's do. The entropies and rates are those of two free molecules, so they don't give a chance of sticking to a surface. The reaction was listed by rule, so the same pair may react faster in another way, and its molecules may never have been made. A complex may be held by a cap, and needn't be the lowest. Formulas show which atoms were joined at the start, and no multiple bonds.", "method": {"program": "PySCF 2.15.1, in Gaussian basis sets with density fitting. Elements beyond Kr have scalar-relativistic core potentials, and lighter ones no relativity.", "search": "The learned potential OrbMol-v2 searched each molecule's shapes, conformers and spins. It sought the path from random guesses with the bonds half made, and by drawing the free molecules together, and followed each saddle down on both sides. Isomers of one complex are taken to interconvert freely.", "structures": "The lowest few forms of each molecule and the lowest path's saddles were relaxed in ωB97X-D3(BJ), in def2-TZVP with def2-SVP on C and H. So were that path's intermediates, and the reactants' complex and the deepest one where the potential binds them by over 34 kJ/mol, in one whole spin. That functional also gave the harmonic vibrations (by finite differences), the dipoles, the Mayer bond orders and the Hirshfeld charges, whose free atoms are spherical, spin-restricted Hartree–Fock ones.", "energies": "Single points on those structures in def2-TZVPD, with no counterpoise correction. ωB97M-V is the main method, and each molecule has the spin that is lowest in it. Open shells are unrestricted, and so is a singlet saddle, pair's complex or molecule with a partly filled d shell, where ωB97X-D3(BJ) finds that lower. Those states were tested for stability only in that functional, from which the others start. The d⁰ molecules of Cr, Ru and Os were tested too, unless a doubt says otherwise, but are taken as open shells only where all four functionals prefer that by 8 kJ/mol or more, since exact exchange favours it. Other singlet molecules are restricted and untested. r²SCAN has no exact exchange, and usually puts barriers too low. Spin–orbit coupling is left out, but for the levels of free O, OH and halogen atoms, which are from separate first-order PBE0 runs in our DFT code.", "thermal_terms": "Ideal gases at 1 bar, of rigid rotors with unscaled harmonic vibrations, each in one conformer. The entropy of modes under about 100 cm⁻¹ is damped by Grimme's formula. All the methods share these terms.", "rates": "Transition-state theory from the free reactants over each saddle, with Eckart's tunnelling. That is in series with their meeting, as hard spheres 5 Å across, and with the products' parting, by detailed balance with such a meeting (or for a single product, with its falling apart at kT/h). They're forward rates, in the limit of high pressure, with any complex in a steady state. An error of 10 kJ/mol changes one eightfold at 300 °C. The shared entropies' error can be tenfold too, and isn't in the spread."}, "known_errors": ["Against measurements on small molecules, ωB97M-V missed three of our five marks. Its reaction enthalpies are off by 7 kJ/mol on average (8%) in 27 cases with no transition metal, which passed, and by 20 (24%) in 14 with one, which missed. Its 16 rates of abstraction are off threefold on average, which passed. Its 12 other rates are off twentyfold, and their changes between like cases by 106%, which missed. The worst are its only two of transition metals: Ti(NMe2)4 with NH3 is ten million times too slow, for no known reason, and Fe(CO)4 with H2, which changes spin, 20,000 times too fast. Its 20 activation energies are off by 7 kJ/mol (42%), which missed. In that order CCSD(T), which lacks that Ti case, is off by 6%, 16%, elevenfold, eightfold and 21%. Four more cases have no calculated rate. Nearly all the rates are of silanes and germanes, and none is of Mo, W, Ru, Rh or Ir, nor of an exchange between centres, a silylation, an addition to an oxo or a transfer of O.", "In 47 random cases with a rate, most of them small, a separate search from other random starts gave one over ten times higher in 1 (2%), by 300,000 times, and over ten times lower in 2.", "DFT refines only the potential's lowest saddle for a stage, unless that fails. ", "No site's model was checked against a measurement on a surface. So a small difference between two sites may be chance."], "molecules": {"Ru(cyclo[CHCHCHCHN])(EtCp)": {"spin": "singlet", "reacting_bonds": ["Ru–N 2.18 Å, order 0.42"], "charges_e": ["Ru +0.31"], "dipole_D": 1.69, "symmetry_number": 1}, "Si(OH)4": {"spin": "singlet", "reacting_bonds": ["H–O 0.96 Å, order 0.94"], "dipole_D": 0.01, "symmetry_number": 2}, "Ru(OSi(OH)3)(EtCp)": {"spin": "singlet", "reacting_bonds": ["Ru–O 2.04 Å, order 0.49"], "charges_e": ["Ru +0.37"], "dipole_D": 1.57, "symmetry_number": 1}, "cyclo[CHCHCHCHNH]": {"spin": "singlet", "reacting_bonds": ["H–N 1.00 Å, order 0.99"], "dipole_D": 1.93, "symmetry_number": 2}}, "reaction_enthalpy_at_298_K_kJ_mol": {"ωB97M-V": 130.2, "PW6B95-D3(BJ)": 129.0, "PBE0-D3(BJ)": 130.6, "r²SCAN-D4": 119.5, "range": "11.1 kJ/mol, 9% of their mean size", "signs": "agree"}, "of_which_zero_point_kJ_mol": 1.8, "reaction_entropy_at_298_K_J_mol_K": 7.9, "ωB97M-V_reaction_free_energy_at_1_bar_kJ_mol": {"100 °C": 127.8, "200 °C": 127.9, "300 °C": 128.2, "400 °C": 128.7}, "paths": [{"whole_spin": "singlet", "tries": 248, "path": "The lowest found. A lower one may exist.", "stages": [{"saddle_between": "the reactants' complex and the products' complex, by descents on the potential, whose saddle is like this one", "imaginary_mode_cm-1": "1137i", "enthalpy_over_the_free_reactants_at_298_K_kJ_mol": {"ωB97M-V": 86.5, "PW6B95-D3(BJ)": 87.3, "PBE0-D3(BJ)": 80.8, "r²SCAN-D4": 65.6, "range": "21.7 kJ/mol, 27% of their mean size", "signs": "agree"}, "of_which_zero_point_kJ_mol": -6.9, "entropy_at_298_K_J_mol_K": -182.5, "parting": ["Ru–N 2.86 Å, order 0.05", "H–O 1.25 Å, order 0.39"], "forming": ["Ru–O 2.22 Å, order 0.31", "H–N 1.25 Å, order 0.55"], "charge_on_the_first_reactants_atoms_e": 0.19, "structure_Å": "Ru 0.00 0.00 0.00; C -1.45 3.29 0.23; H -1.92 2.50 -0.37; H -0.65 3.75 -0.37; H -2.21 4.06 0.44; C -0.91 2.70 1.53; H -0.49 3.49 2.17; H -1.74 2.24 2.10; C 0.14 1.64 1.33; C 0.27 0.42 2.08; H -0.40 0.11 2.88; C 1.40 -0.30 1.58; H 1.75 -1.27 1.94; C 2.00 0.47 0.53; H 2.89 0.20 -0.04; C 1.22 1.66 0.38; H 1.40 2.45 -0.35; C 0.50 -0.36 -2.16; H 1.40 0.18 -2.47; C 0.43 -1.70 -1.65; H 1.27 -2.36 -1.43; C -0.93 -2.02 -1.61; H -1.39 -2.94 -1.23; N -1.71 -1.00 -2.07; C -0.83 0.05 -2.33; H -1.20 1.00 -2.70; O -4.35 -1.52 1.16; H -4.43 -2.40 0.79; Si -2.81 -0.96 1.38; O -2.21 -0.17 0.10; H -2.33 -0.62 -1.05; O -2.89 0.08 2.65; H -3.52 -0.17 3.33; O -1.90 -2.30 1.71; H -0.98 -2.20 1.46"}], "lowest_complexes_found": [{"what": "the reactants' complex", "enthalpy_over_the_free_reactants_at_298_K_kJ_mol": {"ωB97M-V": -48.2, "PW6B95-D3(BJ)": -45.9, "PBE0-D3(BJ)": -52.2, "r²SCAN-D4": -49.8, "range": "6.3 kJ/mol, 13% of their mean size", "signs": "agree"}, "entropy_at_298_K_J_mol_K": -176.3, "parting": ["Ru–N 2.17 Å, order 0.39", "H–O 0.99 Å, order 0.91"], "forming": ["Ru–O 4.05 Å, order 0.00", "H–N 1.75 Å, order 0.07"], "charge_on_the_first_reactants_atoms_e": 0.11}]}], "rates": {"°C": [100, 200, 300, 400], "log10_rate_constant_cm3_per_molecule_and_s": {"ωB97M-V": [-28.3, -25.6, -23.9, -22.7], "PW6B95-D3(BJ)": [-28.3, -25.7, -24.0, -22.7], "PBE0-D3(BJ)": [-27.7, -25.0, -23.4, -22.2], "r²SCAN-D4": [-26.0, -23.3, -22.0, -21.0], "range": [2.3, 2.4, 2.0, 1.7]}, "ωB97M-V_log10_chance_per_collision": [-18.7, -16.1, -14.4, -13.2], "ωB97M-V_limited_at_300_°C_by": "a saddle", "ωB97M-V_tunnelling_factor_at_the_highest_saddle": [1.0, 1.0, 1.0, 1.0]}, "doubts": ["Some of these results are doubtful; see the notes after them."], "notes_on_the_results": {"doubts": ["In the product the new group has bent back and binds the metal again (Ru–O 2.21 Å, order 0.24), which lowers its enthalpy and entropy. A surface may not allow that, unless it's by a neighbouring group of the site itself."]}, "run_times": ["search over shapes, conformers and spins, with the learned potential OrbMol-v2, 2 runs (25 to 26 atoms): 177 to 200 s each on 16 vCPUs (AMD EPYC).", "ωB97X-D3(BJ) relaxations and vibrations, and single points in four functionals, in PySCF, 2 runs (9 to 26 atoms): 128 to 8,035 s each on 8 vCPUs (AMD EPYC).", "search over shapes, conformers and spins, with the learned potential OrbMol-v2, 2 runs (9 to 10 atoms): 23 to 26 s each on 4 vCPUs (AMD EPYC, Intel Xeon).", "ωB97X-D3(BJ) relaxations and vibrations, and single points in four functionals, in PySCF (25 atoms): 6,714 s on 16 vCPUs (AMD EPYC).", "ωB97X-D3(BJ) relaxations and vibrations, and single points in four functionals, in PySCF (10 atoms): 237 s on 4 vCPUs (AMD EPYC).", "search for a reaction's path, with the learned potential OrbMol-v2, 2 runs (35 atoms): 1,694 to 3,306 s each on 16 vCPUs (AMD EPYC, Intel Xeon).", "ωB97X-D3(BJ) saddle search and vibrations, and single points in four functionals, in PySCF (35 atoms): 7,916 s on 32 vCPUs (AMD EPYC).", "ωB97X-D3(BJ) relaxation of a complex, its vibrations, and single points in four functionals, in PySCF (35 atoms): 11,075 s on 32 vCPUs (AMD EPYC)."]}